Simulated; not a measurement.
{"formula": "Nb2V3Ga", "space_group": "P6_3/mmc", "property": "orbital make-up of the electronic states", "method": {"name": "r²SCAN, with Löwdin's projections of the states", "program": "our DFT code", "known_error": "In our tests on 61 crystals, our DFT code and VASP agreed within 0.05 eV on a centre and 1 point on a share nine times in ten, but another choice of orbitals often changes a share by 10 to 60% of itself, and typically moves a centre by 0.1 eV, or by 0.3 for an early metal's d and 0.7 for a metal's p."}, "notes": ["Our DFT code projects the states on free atoms' orbitals, made orthogonal by Löwdin's method, and our own script averages over energy, so counts and shares are approximate.", "A shell's centre is the mean energy of the middle 80% of its filled states, over all its element's atoms, and its marks are the means around their 10% and 90% points. Its count includes its share of the bonds, so a formally empty shell has one too.", "Energies are from the Fermi level, and states are counted down to −17 eV. A shell may have gaps between its marks, so its centre is a mean and needn't be a level. Weight in a distant band can pull a mark far out, and the centre too.", "Densities of states are of both spins, and are converged to about 5%, except beside narrow peaks and in dips. Those at the Fermi level are averaged over about 0.1 eV, so beside a steep edge they take in its tail.", "The rest of the states lies in shells that aren't named, such as most elements' outer s, or in no orbital, as between the atoms. Most metals' empty p shells aren't projected on, so their neighbours' counts and shares take in part of that weight."], "structure": {"cell": {"a": 4.905, "c": 8.654}, "sites": [["Nb", "4f", "1/3", "2/3", 0.061], ["V", "6h", 0.8283, 0.6566, 0.25], ["Ga", "2a", 0, 0, 0]], "relaxed_in": "r²SCAN", "starting_structure": "a guess, made by putting other elements into another crystal's structure, and relaxing or resizing it with learned potentials"}, "values": {"filled_shells": {"Nb 4d": {"electrons_per_atom": 4.3, "centre_eV": -1.69, "lower_mark_eV": -3.8, "upper_mark_eV": -0.4}, "V 3d": {"electrons_per_atom": 4.0, "centre_eV": -1.44, "lower_mark_eV": -3.2, "upper_mark_eV": -0.3}, "Ga 4s": {"electrons_per_atom": 1.1, "centre_eV": -7.28, "lower_mark_eV": -8.1, "upper_mark_eV": -3.6}, "Ga 4p": {"electrons_per_atom": 2.5, "centre_eV": -2.86, "lower_mark_eV": -4.6, "upper_mark_eV": -0.9}}, "states_at_the_fermi_level_per_eV_per_atom": 1.05, "mean_states_per_eV_per_atom_in_ranges_from_the_fermi_level": {"−1.5 to 0 eV": 1.35, "−0.3 to 0 eV": 1.17, "0 to 0.3 eV": 0.95, "0 to 1.5 eV": 0.67}, "shares_at_the_fermi_level_percent": {"V 3d": 60, "Nb 4d": 28, "Ga 4p": 3, "the rest": 9}, "states_at_the_fermi_level_per_eV_per_atom_of_its_element": {"Nb 4d": 0.87, "V 3d": 1.25, "Ga 4s": 0.023, "Ga 4p": 0.21}}, "ground_state": {"method": "r²SCAN", "program": "our DFT code", "energy_above_hull_meV_per_atom": 25, "magnetic_order": "none"}, "notes_on_the_results": {"notes": ["Within 1.5 eV of the Fermi level the density of states, per eV and atom and averaged over about 0.1 eV, is highest (1.79) at −1.00 eV. It stays above half of that from −1.88 to +0.18 eV, which reaches beyond those 1.5 eV. Within 1.5 eV of the Fermi level it is lowest (0.28) at +0.85 eV."]}, "run_times": {"this_property": ["Our DFT code, r²SCAN single point with density of states (12 atoms, 324 k-points, 2,048-point k-mesh for the density of states): 16 s on 16 vCPUs (AMD EPYC)."]}}